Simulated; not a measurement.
{"property": "how strain changes a point defect's energies", "host": "silicon", "formula": "Si", "defect": "C on a site of Si paired with Pt on a site of Si", "symbol": "C_Si–Pt_Si", "method": "Plane-wave PAW DFT, in a supercell of 256 sites with one k-point away from Γ, Gaussian smearing of 0.01 eV and no symmetry, at 0 K and without vibrations, dispersion or spin–orbit coupling. Each charge starts from its own lowest site, structure and spin, which a search of many sites, rebonded shapes and random moves had found in r²SCAN and HSE06, without strain and with an older build. HSE06 relaxed the atoms to 0.005 eV/Å without strain, and to 0.01 at each strain of the series. DD-r²SCAN and r²SCAN each moved the atoms again, without strain. Each method has its own lattice and elastic constants, and its cutoff's middle is 390 eV in HSE06, 570 eV in DD-r²SCAN and 570 eV in r²SCAN. DD-r²SCAN is a dielectric-dependent global hybrid on r²SCAN, whose 8.5% of exact exchange is the inverse of r²SCAN's optical permittivity. G₀W₀ gives only the slope of the host's gap, on r²SCAN's orbitals and lattice and among 6×6×6 k-points, and warned that its gap or screening isn't converged. Each relaxed cell was searched for lower electronic states, with an open shell's net spin held. A strained one starts from the unstrained structure and magnetic order, so another form may come lower under strain. Dipoles come from the stress less the perfect supercell's, averaged over the defect's own symmetry. Charged formation energies have Kumagai and Oba's correction, with r²SCAN's static permittivity and its slope in the strain. Their dipoles take the band edge's own slope, in place of the program's estimated offset.", "known_error": "Against measurements, and as a share of their mean size, HSE06 missed the volumes of 12 dopants in Si, Ge, GaAs and diamond by 20% on average, the pressure shifts of 16 levels in Si, Ge, GaAs and InP by 19%, and the traceless dipoles of 6 defects in Si and diamond by 26%, with every clear sign right. Most of those levels' shifts are largely the band's own. No other host was checked, and so no oxide or nitride.", "definitions": "Strain and stress are positive in tension. The conventional cell's a lies along x and its b in the plane of x and y, and tensors are listed as xx, yy, zz, yz, xz and xy. The elastic dipole is minus the formation energy's slope in the strain, with the atoms' chemical potentials fixed. The relaxation volume is that energy's slope in the pressure, where 1 Å³ is 6.24 meV/GPa. It's the crystal's change of volume at a fixed number of sites. An atom's listed neighbours are only its nearest, and may leave out bonds that are over about a tenth longer. A charged defect's values depend on where its electrons go, and have the Fermi level tied to the valence band's top unless they name the conduction band. Where a strain splits either edge, dipoles and slopes take its mean, while the series takes the highest valence state and the lowest conduction one. Under biaxial strain the crystal is a film on the named plane with a free face, and under uniaxial stress a bar along the named direction with free sides, both by linear elasticity. Slopes are for the printed orientation under each equivalent plane or direction. The series takes at each sign the one that lowers the energy most, as if the defect could turn. Each charge is oriented and turned by itself, so the difference of two charges' printed slopes needn't be a level's.", "notes": [], "host_crystal": {"space_group": "Fd-3m", "a_b_c_Å": {"HSE06": [5.439, 5.439, 5.439], "DD-r²SCAN": [5.438, 5.438, 5.438], "r²SCAN": [5.444, 5.444, 5.444]}, "volume_per_atom_Å3": {"HSE06": 20.11, "DD-r²SCAN": 20.1, "r²SCAN": 20.17}, "bulk_modulus_GPa": {"HSE06": 98, "DD-r²SCAN": 99, "r²SCAN": 97}, "elastic_constants_in_HSE06_GPa": {"C11": 169, "C12": 63, "C44": 81}, "band_gap_eV": {"HSE06": 1.14, "DD-r²SCAN": 1.13, "r²SCAN": 0.77}, "gap_under_pressure_meV_per_GPa": {"HSE06": -17.8, "DD-r²SCAN": -17.0, "r²SCAN": -17.7, "G₀W₀": -15.4}, "dipole_to_add_per_unit_charge_for_the_conduction_band_in_HSE06_eV": [-1.7, -1.7, -1.7, 0.0, 0.0, 0.0]}, "states": [{"charge": 0, "net_spin_μB": 0, "structure_in_HSE06": {"point_group_within_0.04_Å": "3m", "in_words": "One C has 3 Si at 1.95 Å and 1 Pt at 2.15 Å, and lies 0.28 Å from a site of Si, which in the perfect crystal has 4 neighbours at a mean 2.35 Å. One Pt has 1 C at 2.15 Å and 3 Si at 2.37 Å, and lies 0.48 Å from a site of Si, which in the perfect crystal has 4 neighbours at a mean 2.35 Å. The host's other largest moves are Si by 0.34 Å, Si by 0.34 Å and Si by 0.34 Å.", "nearest_atoms_Å": ["C -0.62 0.62 -0.62", "Pt 0.62 -0.62 0.62", "Si -1.68 1.68 0.63", "Si -1.68 -0.63 -1.68", "Si 0.63 1.68 -1.68", "Si 2.17 -2.17 -0.28", "Si -0.28 -2.17 2.17", "Si 2.17 0.28 2.17"]}, "Bader_charges_and_volumes_in_HSE06": "C -2.28 e and 17.8 Å³; Pt -1.25 e and 27.4 Å³", "elastic_dipole_eV": {"HSE06": [-17.3, -17.3, -17.3, -6.3, 6.3, -6.3], "DD-r²SCAN": [-17.1, -17.1, -17.1, -6.2, 6.2, -6.2], "r²SCAN": [-16.7, -16.7, -16.7, -6.1, 6.1, -6.1]}, "relaxation_volume_Å3": {"HSE06": -28.3, "DD-r²SCAN": -27.7, "r²SCAN": -27.6}, "slopes_of_the_formation_energy": {"meV_per_%_of_biaxial_strain": {"(0 0 1), (0 1 0), (1 0 0)": {"HSE06": 218, "DD-r²SCAN": 217, "r²SCAN": 211}}, "meV_per_%_of_strain_under_uniaxial_stress": {"[1 1 0], [1 0 -1], [0 1 1]": {"HSE06": 169, "DD-r²SCAN": 168, "r²SCAN": 164}, "[1 -1 0], [1 0 1], [0 1 -1]": {"HSE06": 35, "DD-r²SCAN": 35, "r²SCAN": 34}}}}, {"charge": -1, "net_spin_μB": 1, "structure_in_HSE06": {"point_group_within_0.04_Å": "m", "in_words": "One C has 3 Si at 1.93 Å and 1 Pt at 2.18 Å, and lies 0.30 Å from a site of Si, which in the perfect crystal has 4 neighbours at a mean 2.35 Å. One Pt has 1 C at 2.18 Å and 3 Si at 2.34 to 2.40 Å, and lies 0.47 Å from a site of Si, which in the perfect crystal has 4 neighbours at a mean 2.35 Å. The host's other largest moves are Si by 0.37 Å, Si by 0.34 Å and Si by 0.34 Å. The largest moments, in μB, are 0.26 on Pt and 0.15 on Si.", "nearest_atoms_Å": ["C -0.65 -0.62 0.62", "Pt 0.65 0.62 -0.62", "Si -1.68 0.64 1.65", "Si -1.69 -1.65 -0.64", "Si 0.63 -1.64 1.64", "Si 2.22 2.12 0.27", "Si 2.22 -0.27 -2.12", "Si -0.35 2.16 -2.16"]}, "Bader_charges_and_volumes_in_HSE06": "C -2.32 e and 17.7 Å³; Pt -1.28 e and 27.4 Å³", "elastic_dipole_eV": {"HSE06": [-14.0, -18.7, -18.7, -6.9, -3.8, 3.8], "DD-r²SCAN": [-13.8, -18.5, -18.5, -6.8, -3.8, 3.8], "r²SCAN": [-13.6, -18.1, -18.1, -6.6, -3.8, 3.8]}, "relaxation_volume_Å3": {"HSE06": -28.0, "DD-r²SCAN": -27.4, "r²SCAN": -27.5}, "relaxation_volume_with_the_Fermi_level_at_the_conduction_band_Å3": {"HSE06": -25.1, "DD-r²SCAN": -24.7, "r²SCAN": -24.6}, "slopes_of_the_formation_energy": {"meV_per_%_of_biaxial_strain": {"(0 0 1), (0 1 0)": {"HSE06": 188, "DD-r²SCAN": 187, "r²SCAN": 185}, "(1 0 0)": {"HSE06": 269, "DD-r²SCAN": 268, "r²SCAN": 262}}, "meV_per_%_of_strain_under_uniaxial_stress": {"[1 1 0], [1 0 -1]": {"HSE06": 47, "DD-r²SCAN": 47, "r²SCAN": 46}, "[1 -1 0], [1 0 1]": {"HSE06": 129, "DD-r²SCAN": 128, "r²SCAN": 127}, "[0 1 1]": {"HSE06": 199, "DD-r²SCAN": 198, "r²SCAN": 193}, "[0 1 -1]": {"HSE06": 53, "DD-r²SCAN": 53, "r²SCAN": 52}}}}], "levels": [{"transition": "(0/-1)", "above_the_valence_band_eV": {"HSE06": 0.95, "DD-r²SCAN": 0.91, "r²SCAN": 0.74}, "growth_of_its_distance_from_the_valence_band_meV_per_GPa": {"HSE06": 2, "DD-r²SCAN": 2, "r²SCAN": 1}, "growth_of_its_distance_from_the_conduction_band_meV_per_GPa": {"HSE06": -20, "DD-r²SCAN": -19, "r²SCAN": -19}}], "agreement_of_the_methods": "Each of the defect's volumes and slopes has 3 methods. Of the 13 that aren't close to zero, they agree on every sign, and their range is a median 2% of the largest size.", "series_in_HSE06": {"hydrostatic_pressure": {"volume_change_%": [-1.5, 0.0, 1.5], "pressure_GPa": [1.52, 0.0, -1.42], "band_gap_eV": [1.109, 1.136, 1.162], "charge_0": {"change_in_formation_energy_meV": [-264, 0, 255], "mean_distance_from_C_to_its_3_nearest_Si_Å": [1.935, 1.945, 1.955], "mean_distance_from_Pt_to_its_1_nearest_C_Å": [2.143, 2.155, 2.167]}, "charge_-1": {"change_in_formation_energy_meV": [-263, 0, 252], "mean_distance_from_C_to_its_3_nearest_Si_Å": [1.918, 1.927, 1.937], "mean_distance_from_Pt_to_its_1_nearest_C_Å": [2.169, 2.183, 2.197]}, "(0/-1)_above_the_valence_band_eV": [0.952, 0.95, 0.947]}, "biaxial_strain_on_(0 0 1)_unless_another_is_named": {"strain_%": [-2.0, -1.0, 0.0, 1.0, 2.0], "stress_GPa": [-3.92, -1.9, 0.0, 1.8, 3.49], "volume_change_per_unit_strain": 1.26, "band_gap_eV": [0.89, 1.015, 1.136, 0.965, 0.799], "rise_of_the_valence_top_beyond_its_mean_slope_meV": [97, 46, 0, 86, 169], "what_spin–orbit_coupling_would_add_to_that_rise_meV": [0, 0, 0, -14, -16], "charge_0": {"change_in_formation_energy_meV": [-503, -233, 0, 204, 386], "mean_distance_from_C_to_its_3_nearest_Si_Å": [1.931, 1.938, 1.945, 1.954, 1.963], "mean_distance_from_Pt_to_its_1_nearest_C_Å": [2.131, 2.144, 2.155, 2.164, 2.173]}, "charge_-1": {"plane": ["(1 0 0)", "(1 0 0)", null, "(0 0 1)", "(0 0 1)"], "change_in_formation_energy_meV": [-691, -329, 0, 65, 115], "mean_distance_from_C_to_its_3_nearest_Si_Å": [1.911, 1.919, 1.927, 1.936, 1.944], "mean_distance_from_Pt_to_its_1_nearest_C_Å": [2.162, 2.172, 2.183, 2.197, 2.208]}, "(0/-1)_above_the_valence_band_eV": [0.762, 0.855, 0.95, 0.811, 0.679]}, "uniaxial_stress_along_[1 1 0]_unless_another_is_named": {"strain_%": [-1.0, 0.0, 1.0], "stress_GPa": [-1.76, 0.0, 1.7], "volume_change_per_unit_strain": 0.59, "band_gap_eV": [1.027, 1.136, 1.048], "rise_of_the_valence_top_beyond_its_mean_slope_meV": [74, 0, 40], "what_spin–orbit_coupling_would_add_to_that_rise_meV": [-13, 0, -5], "charge_0": {"direction": ["[1 1 0]", null, "[1 -1 0]"], "change_in_formation_energy_meV": [-173, 0, 30], "mean_distance_from_C_to_its_3_nearest_Si_Å": [1.94, 1.945, 1.948], "mean_distance_from_Pt_to_its_1_nearest_C_Å": [2.155, 2.155, 2.164]}, "charge_-1": {"direction": ["[0 1 1]", null, "[1 1 0]"], "change_in_formation_energy_meV": [-278, 0, 0], "mean_distance_from_C_to_its_3_nearest_Si_Å": [1.922, 1.927, 1.93], "mean_distance_from_Pt_to_its_1_nearest_C_Å": [2.182, 2.183, 2.192]}, "(0/-1)_above_the_valence_band_eV": [0.845, 0.95, 0.92]}}, "run_times": ["HSE06 relaxation and search for lower states of the perfect supercell, in the DFT code (256 atoms): 30 s on one H200.", "HSE06 relaxation and search for lower states, in the DFT code, 3 runs (256 atoms): 44 to 67 s each on one H100.", "HSE06 relaxations and searches for lower states under strain of the perfect supercell, in the DFT code, 2 runs (256 atoms): 59 to 105 s each on one H100.", "HSE06 relaxations and searches for lower states under strain of the perfect supercell, in the DFT code, 4 runs (256 atoms): 61 to 110 s each on one H200.", "HSE06 relaxations and searches for lower states under strain, in the DFT code, 2 runs (256 atoms): 298 to 346 s each on one H100.", "DD-r²SCAN relaxation and search for lower states of the perfect supercell, in the DFT code (256 atoms): 62 s on one H200.", "DD-r²SCAN relaxation and search for lower states, in the DFT code, 2 runs (256 atoms): 74 to 87 s each on one H100.", "r²SCAN relaxation and search for lower states of the perfect supercell, in the DFT code (256 atoms): 229 s on 16 vCPUs (AMD EPYC).", "r²SCAN relaxation and search for lower states, in the DFT code, 2 runs (256 atoms): 482 to 844 s each on 16 vCPUs (AMD EPYC 9755)."]}